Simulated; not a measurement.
{"material": "I4/mmm Pt₂Si(101) on P4₂/mmc PtS(100)", "family": "metals on semiconductors and insulators", "design": {"substrate": "PtS", "film": "Pt2Si", "fit": 1}, "method": "One abrupt interface between two stoichiometric slabs in vacuum, at 0 K, with the film strained to the substrate. Indices are on the axes of each space group's standard setting. Each crystal was relaxed beforehand in r²SCAN+rVV10 in VASP. The learned potential PET-MAD ranked its faces and endings, and with D3 chose the arrangement, and but for magnetic metals and some other magnets set the film's thinning and inner displacements and each slab's far face, which DFT holds as they are. r²SCAN+rVV10 in our DFT code (PAW, 480 eV, dipole correction) relaxed up to 6 Å on each side of the interface, and the same atoms of each slab alone, for up to three pairs of endings. The values are those of the pair with the highest work of separation less the cost of its two cuts, which is the potential's less what the bare slabs gain in DFT. Band edges are those of the unstrained bulk crystals in HSE06, plus any spin–orbit shift from r²SCAN in VASP, lined up by the atoms' potentials in each slab's middle, and followed to the interface along any field there.", "check_against_measurements": {"summary": "The barriers were compared with published measurements on 249 pairs, whatever face was measured and with a pair's two barriers related by its measured gap, and were 0.45 eV off for electrons and 0.53 for holes (root mean square), with the largest misses on wide gaps. Their differences between two substrates under one metal beat predicting none, though for electrons only narrowly without the gaps of over 5 eV, but those between two metals on one substrate didn't: they were 0.44 eV off against 0.38, though 70% of those measured at 0.2 eV or more had the right sign. The works were compared with those of 62 pairs, mostly from liquid drops on ceramics or glass and then raised by 28% (the median by which the solid metals' calculated surface energies exceed their liquids' measured surface tensions), and were 0.76 J/m² too high on average, most of all on nitrides, SiC and diamond, and their differences were worse than predicting none (1.04 against 0.54 J/m²). The dipole is unchecked. Where two metals' barriers were calculated to differ by 0.65 eV or more, the measured difference was typically a third of that, so a ranking of metals is the calculation's, and may not hold in real contacts. The 25 electron barriers that were calculated at 0.6 eV or less, with 1.5 eV or more for holes, were 0.5 eV too low on average. About a fifth of the library was added after this comparison: most of its magnets, ordered alloys and semimetals, every crystal of over 24 atoms, and those with Pr, Nd or a noble gas. Eleven electron barriers with those metals, seven of them Cr's, were then 0.77 eV off, or 0.43 without Cr on BN, which was 2.2 eV too low. Three more were stopped unfinished.", "properties": {"electron barrier": {"bar": "missed, with an error in a change of substrate of 0.63 eV, against a bar of 0.40 and 1.31 for predicting no change", "least_change_taken_as_resolved": "0.65 eV"}, "hole barrier": {"bar": "missed, with an error in a change of substrate of 0.80 eV, against a bar of 0.40 and 1.71 for predicting no change", "least_change_taken_as_resolved": "0.8 eV"}}, "failed": {"a barrier's change between two metals on one substrate": "an error of 0.44 eV, against a bar of 0.40 and 0.38 for predicting no change", "work of separation": "an error in a change of 1.04 J/m², against a bar of 0.45 and 0.54 for predicting no change"}}, "known_limit": "Against measurements of liquid metals on crystals with a gap, this method's works of separation did worse than predicting no change. They are those of ideal, clean faces, and can be many times the measured ones, above all on diamond, SiC and nitrides.", "warnings": ["Nothing tests how far the two crystals would react in time, or whether this interface could be grown. Other faces, endings or oxygen contents can give very different values."], "caution": "Some of these results are doubtful; see the notes after them.", "substrate": {"formula": "PtS", "space_group": "P4_2/mmc", "lattice_lengths_A": [3.476, 3.476, 6.121], "face": "(100)", "cells_in_the_ending": 2, "outer_planes_before_relaxing": "Pt, Pt₂S₄ at 1.7 Å", "on_the_relaxed_bare_face": "each element's outermost atom lies at a depth of 0.0 Å for Pt and 1.4 Å for S", "hse06_gap_eV": 1.57, "r2scan_rvv10_gap_without_spin_orbit_coupling_eV": 0.8, "spin_orbit_coupling_included": true, "bare_ionisation_energy_eV": 5.45, "bare_electron_affinity_eV": 3.88}, "film": {"formula": "Pt2Si", "space_group": "I4/mmm", "lattice_lengths_A": [3.938, 3.938, 5.954], "face": "(101)", "cells_in_the_ending": 1, "outer_planes_before_relaxing": "Pt, Si at 0.8 Å, Pt at 1.6 Å", "on_the_relaxed_bare_face": "each element's outermost atom lies at a depth of 0.0 Å for Pt and 0.5 Å for Si", "note": "The lattice lengths are the unstrained crystal's, and the bare levels the strained film's.", "bare_work_function_eV": 5.04}, "fit": "6 cells of Pt₂Si(101) on 4 of PtS(100), with [1-3-1] along [010], in 85.1 Å² and 184 atoms; the film is strained by +2.5% and −1.5% in the plane and −0.5% along its normal", "values": {"electron_barrier_eV": 0.97, "hole_barrier_eV": 0.6, "work_of_separation_J_per_m2": 1.84, "shortest_distance_across_A": 2.29, "interface_dipole_eV": 0.19}, "standard_errors": {}, "definitions": {"electron_barrier_eV": "The substrate's conduction edge less the Fermi level.", "hole_barrier_eV": "The Fermi level less the substrate's valence edge.", "work_of_separation_J_per_m2": "The energy to part the interface into two relaxed slabs, with the film still strained.", "shortest_distance_across_A": "The shortest distance between an atom of the substrate and one of the film.", "interface_dipole_eV": "How far joining raises the film's levels against the substrate's, from where a common vacuum level puts them."}, "search": ["the learned potential PET-MAD, with D3's dispersion, relaxed 32 placings of 2 pairs of endings, and has a work of separation of 2.05 J/m² for this one", "PtS(100) is made neutral by a partly filled outer plane, and ends, before relaxing and in 2 cells of its face, in Pt, Pt₂S₄ at 1.7 Å", "Pt₂Si ends, before relaxing and in one cell of its face, in Pt, Si at 0.8 Å, Pt at 1.6 Å"], "other_endings": ["in the same DFT with PtS ending in PtS₂, Pt₂ at 1.7 Å, which ranks 1.02 J/m² behind: electron barrier 0.69 eV, hole barrier 0.88 eV, dipole −0.35 eV and work of separation 0.80 J/m², with a bare ionisation energy of 6.27 eV for PtS and Pt–S nearest across (its joined cell's furthest atom, of Pt, moved 0.43 Å)"], "bonding": "shortest distance across 2.29 Å (Si–Pt, the film's atom first); contacts within 1.17 times their covalent radii and 0.7 Å of both atoms' shortest: Si–Pt 1.2 per nm² at 2.29 Å, Pt–Pt 12.9 per nm² at 2.68–3.12 Å, Pt–S 1.2 per nm² at 2.80 Å", "structure": {"cell_A": [[6.953, 0.0, 0.0], [0.0, 12.243, 0.0], [0.0, 0.0, 50.4]], "symbols": "Pt Pt S S Pt S S Pt Pt Pt S S Pt S S Pt Pt Pt S S Pt S S Pt Pt Pt S S Pt S S Pt Pt Pt S S Pt S S Pt Pt Pt S S Pt S S Pt Pt Pt S S Pt S S Pt Pt Pt S S Pt S S Pt Pt Pt S S Pt S S Pt Pt Pt S S Pt S S Pt Pt Pt S S Pt S S Pt Pt Pt S S Pt S S Pt Pt Pt S S Pt S S Pt Pt Pt S S Pt S S Pt Pt Si Pt Pt Si Pt Pt Si Pt Pt Si Pt Pt Si Pt Pt Si Pt Pt Si Pt Pt Si Pt Pt Si Pt Pt Si Pt Pt Si Pt Pt Si Pt Pt Si Pt Pt Si Pt Pt Si Pt Pt Si Pt Pt Si Pt Pt Si Pt Pt Si Pt Pt Si Pt Pt Si Pt Pt Si Pt Pt Si Pt Pt Si Pt", "substrate_atoms": 112, "positions_from_the_learned_potential_A": [[6.9, 9.18, 7.25], [1.73, 0.01, 8.82], [6.95, 10.76, 8.81], [6.95, 7.59, 8.82], [1.73, 6.1, 8.81], [6.95, 4.58, 8.65], [6.95, 1.53, 8.66], [6.95, 9.18, 10.48], [6.95, 3.06, 10.38], [1.74, 0.01, 12.18], [0.0, 10.73, 12.2], [0.0, 7.63, 12.2], [1.74, 6.11, 12.18], [0.0, 4.58, 12.15], [0.0, 1.54, 12.15], [0.0, 9.18, 13.9], [0.0, 3.06, 13.9], [1.74, 0.0, 15.64], [0.0, 10.71, 15.64], [0.0, 7.65, 15.64], [1.74, 6.12, 15.64], [0.0, 4.59, 15.64], [0.0, 1.53, 15.64], [0.0, 9.18, 17.37], [0.0, 3.06, 17.37], [1.74, 0.0, 19.11], [0.0, 10.71, 19.11], [0.0, 7.65, 19.11], [1.74, 6.12, 19.11], [0.0, 4.59, 19.11], [0.0, 1.53, 19.11], [0.0, 9.18, 20.85], [0.0, 3.06, 20.85], [1.74, 0.0, 22.59], [0.0, 10.71, 22.59], [0.0, 7.65, 22.59], [1.74, 6.12, 22.59], [0.0, 4.59, 22.59], [0.0, 1.53, 22.59], [0.0, 9.18, 24.33], [0.0, 3.06, 24.33], [1.74, 12.2, 26.09], [0.0, 10.67, 26.14], [6.95, 7.7, 26.14], [1.74, 6.17, 26.09], [0.0, 4.64, 25.99], [0.0, 1.48, 26.0], [6.91, 9.19, 27.97], [6.93, 3.07, 27.67], [1.77, 0.0, 29.41], [0.04, 10.73, 29.71], [0.03, 7.64, 29.71], [1.76, 6.13, 29.4], [0.02, 4.65, 29.31], [0.03, 1.48, 29.32], [0.92, 3.08, 30.8], [3.42, 9.18, 7.25], [5.21, 0.01, 8.82], [3.47, 10.76, 8.81], [3.47, 7.59, 8.82], [5.21, 6.1, 8.81], [3.47, 4.58, 8.65], [3.47, 1.53, 8.66], [3.48, 9.18, 10.48], [3.47, 3.06, 10.38], [5.22, 0.01, 12.18], [3.48, 10.73, 12.2], [3.48, 7.63, 12.2], [5.22, 6.11, 12.18], [3.48, 4.58, 12.15], [3.48, 1.54, 12.15], [3.48, 9.18, 13.9], [3.48, 3.06, 13.9], [5.21, 0.0, 15.64], [3.48, 10.71, 15.64], [3.48, 7.65, 15.64], [5.21, 6.12, 15.64], [3.48, 4.59, 15.64], [3.48, 1.53, 15.64], [3.48, 9.18, 17.37], [3.48, 3.06, 17.37], [5.21, 0.0, 19.11], [3.48, 10.71, 19.11], [3.48, 7.65, 19.11], [5.21, 6.12, 19.11], [3.48, 4.59, 19.11], [3.48, 1.53, 19.11], [3.48, 9.18, 20.85], [3.48, 3.06, 20.85], [5.21, 0.0, 22.59], [3.48, 10.71, 22.59], [3.48, 7.65, 22.59], [5.21, 6.12, 22.59], [3.48, 4.59, 22.59], [3.48, 1.53, 22.59], [3.48, 9.18, 24.33], [3.48, 3.06, 24.33], [5.22, 12.2, 26.06], [3.48, 10.67, 26.11], [3.48, 7.69, 26.12], [5.22, 6.17, 26.06], [3.48, 4.66, 25.96], [3.49, 1.47, 25.97], [3.49, 9.19, 27.9], [3.55, 3.07, 27.6], [5.24, 12.22, 29.52], [3.43, 10.69, 29.67], [3.42, 7.69, 29.67], [5.23, 6.16, 29.52], [3.54, 4.67, 29.23], [3.55, 1.47, 29.24], [3.57, 3.07, 30.88], [3.68, 6.97, 43.15], [4.84, 9.02, 42.69], [6.01, 6.97, 41.73], [4.86, 9.03, 40.16], [6.01, 7.0, 39.34], [3.68, 7.01, 38.54], [5.94, 7.12, 36.9], [3.63, 7.13, 36.07], [4.8, 9.18, 35.26], [3.69, 7.2, 33.6], [1.43, 7.24, 32.74], [6.06, 7.22, 32.01], [3.68, 11.06, 43.15], [4.84, 0.85, 42.69], [6.01, 11.05, 41.73], [4.86, 0.87, 40.16], [6.01, 11.08, 39.34], [3.68, 11.09, 38.54], [5.94, 11.2, 36.9], [3.64, 11.2, 36.08], [4.76, 0.99, 35.27], [3.69, 11.17, 33.6], [1.43, 11.13, 32.74], [6.07, 11.16, 32.02], [0.21, 9.01, 43.15], [1.36, 11.06, 42.69], [2.53, 9.01, 41.73], [1.38, 11.07, 40.16], [2.53, 9.04, 39.34], [0.21, 9.05, 38.54], [2.47, 9.16, 36.9], [0.16, 9.16, 36.07], [1.34, 11.18, 35.27], [0.28, 9.19, 33.6], [4.92, 9.19, 32.75], [2.8, 9.19, 31.67], [3.68, 2.89, 43.15], [4.84, 4.94, 42.69], [6.01, 2.89, 41.73], [4.86, 4.95, 40.16], [6.01, 2.92, 39.34], [3.68, 2.92, 38.54], [5.94, 3.04, 36.9], [3.63, 3.04, 36.14], [4.76, 5.12, 35.27], [3.52, 3.06, 33.82], [1.21, 3.07, 33.07], [5.8, 3.07, 32.46], [0.21, 0.85, 43.15], [1.36, 2.9, 42.69], [2.53, 0.85, 41.73], [1.38, 2.91, 40.16], [2.53, 0.88, 39.34], [0.21, 0.88, 38.54], [2.47, 1.0, 36.9], [0.13, 0.97, 36.11], [1.26, 3.05, 35.4], [0.11, 0.93, 33.72], [4.79, 0.92, 32.68], [2.41, 1.02, 32.22], [0.21, 4.93, 43.15], [1.36, 6.98, 42.69], [2.53, 4.93, 41.73], [1.38, 6.99, 40.16], [2.53, 4.96, 39.34], [0.21, 4.96, 38.54], [2.47, 5.08, 36.9], [0.13, 5.11, 36.1], [1.34, 7.17, 35.26], [0.11, 5.21, 33.71], [4.79, 5.21, 32.67], [2.41, 5.12, 32.22]], "relaxed_positions_A": [[6.9, 9.18, 7.25], [1.73, 0.01, 8.82], [6.95, 10.76, 8.81], [6.95, 7.59, 8.82], [1.73, 6.1, 8.81], [6.95, 4.58, 8.65], [6.95, 1.53, 8.66], [6.95, 9.18, 10.48], [6.95, 3.06, 10.38], [1.74, 0.01, 12.18], [0.0, 10.73, 12.2], [0.0, 7.63, 12.2], [1.74, 6.11, 12.18], [0.0, 4.58, 12.15], [0.0, 1.54, 12.15], [0.0, 9.18, 13.9], [0.0, 3.06, 13.9], [1.74, 0.0, 15.64], [0.0, 10.71, 15.64], [0.0, 7.65, 15.64], [1.74, 6.12, 15.64], [0.0, 4.59, 15.64], [0.0, 1.53, 15.64], [0.0, 9.18, 17.37], [0.0, 3.06, 17.37], [1.74, 0.0, 19.11], [0.0, 10.71, 19.11], [0.0, 7.65, 19.11], [1.74, 6.12, 19.11], [0.0, 4.59, 19.11], [0.0, 1.53, 19.11], [0.0, 9.18, 20.85], [0.0, 3.06, 20.85], [1.74, 0.0, 22.59], [0.0, 10.71, 22.59], [0.0, 7.65, 22.59], [1.74, 6.12, 22.59], [0.0, 4.59, 22.59], [0.0, 1.53, 22.59], [0.0, 9.18, 24.33], [0.0, 3.06, 24.33], [1.76, 12.22, 26.08], [0.03, 10.68, 26.12], [6.97, 7.68, 26.12], [1.76, 6.15, 26.08], [0.02, 4.62, 26.02], [0.02, 1.5, 26.02], [6.99, 9.18, 27.92], [7.0, 3.06, 27.72], [1.91, -0.0, 29.37], [0.17, 10.71, 29.65], [0.16, 7.65, 29.65], [1.9, 6.13, 29.37], [0.17, 4.64, 29.37], [0.17, 1.49, 29.37], [0.92, 3.06, 30.91], [3.42, 9.18, 7.25], [5.21, 0.01, 8.82], [3.47, 10.76, 8.81], [3.47, 7.59, 8.82], [5.21, 6.1, 8.81], [3.47, 4.58, 8.65], [3.47, 1.53, 8.66], [3.48, 9.18, 10.48], [3.47, 3.06, 10.38], [5.22, 0.01, 12.18], [3.48, 10.73, 12.2], [3.48, 7.63, 12.2], [5.22, 6.11, 12.18], [3.48, 4.58, 12.15], [3.48, 1.54, 12.15], [3.48, 9.18, 13.9], [3.48, 3.06, 13.9], [5.21, 0.0, 15.64], [3.48, 10.71, 15.64], [3.48, 7.65, 15.64], [5.21, 6.12, 15.64], [3.48, 4.59, 15.64], [3.48, 1.53, 15.64], [3.48, 9.18, 17.37], [3.48, 3.06, 17.37], [5.21, 0.0, 19.11], [3.48, 10.71, 19.11], [3.48, 7.65, 19.11], [5.21, 6.12, 19.11], [3.48, 4.59, 19.11], [3.48, 1.53, 19.11], [3.48, 9.18, 20.85], [3.48, 3.06, 20.85], [5.21, 0.0, 22.59], [3.48, 10.71, 22.59], [3.48, 7.65, 22.59], [5.21, 6.12, 22.59], [3.48, 4.59, 22.59], [3.48, 1.53, 22.59], [3.48, 9.18, 24.33], [3.48, 3.06, 24.33], [5.24, 12.22, 26.04], [3.51, 10.69, 26.1], [3.5, 7.68, 26.1], [5.24, 6.15, 26.04], [3.5, 4.63, 25.99], [3.51, 1.49, 25.99], [3.58, 9.18, 27.89], [3.64, 3.06, 27.65], [5.38, 12.22, 29.46], [3.61, 10.69, 29.61], [3.6, 7.67, 29.62], [5.37, 6.15, 29.46], [3.67, 4.64, 29.3], [3.68, 1.48, 29.3], [3.58, 3.07, 30.95], [3.59, 6.99, 43.27], [4.75, 9.04, 42.82], [5.92, 6.99, 41.86], [4.76, 9.05, 40.28], [5.92, 7.02, 39.46], [3.59, 7.03, 38.66], [5.85, 7.14, 37.02], [3.54, 7.14, 36.2], [4.69, 9.18, 35.38], [3.57, 7.12, 33.77], [1.24, 7.18, 32.9], [5.89, 7.17, 32.12], [3.59, 11.08, 43.27], [4.75, 0.87, 42.82], [5.92, 11.07, 41.86], [4.76, 0.89, 40.28], [5.92, 11.1, 39.46], [3.59, 11.11, 38.66], [5.85, 11.22, 37.02], [3.54, 11.21, 36.2], [4.68, 1.01, 35.4], [3.56, 11.25, 33.77], [1.24, 11.19, 32.89], [5.89, 11.21, 32.14], [0.12, 9.03, 43.27], [1.27, 11.08, 42.82], [2.44, 9.03, 41.86], [1.29, 11.09, 40.28], [2.44, 9.06, 39.46], [0.12, 9.07, 38.66], [2.38, 9.18, 37.02], [0.05, 9.18, 36.2], [1.23, 11.19, 35.42], [0.05, 9.18, 33.76], [4.74, 9.19, 32.85], [2.41, 9.18, 32.32], [3.59, 2.91, 43.27], [4.75, 4.96, 42.82], [5.92, 2.91, 41.86], [4.76, 4.97, 40.28], [5.92, 2.94, 39.46], [3.59, 2.94, 38.66], [5.85, 3.06, 37.02], [3.54, 3.06, 36.26], [4.69, 5.1, 35.41], [3.47, 3.06, 33.91], [1.16, 3.07, 33.19], [5.77, 3.06, 32.58], [0.12, 0.87, 43.27], [1.27, 2.92, 42.82], [2.44, 0.87, 41.86], [1.29, 2.93, 40.28], [2.44, 0.9, 39.46], [0.12, 0.9, 38.66], [2.38, 1.02, 37.02], [0.04, 0.99, 36.23], [1.19, 3.06, 35.52], [0.06, 0.94, 33.84], [4.69, 0.95, 32.86], [2.34, 1.05, 32.27], [0.12, 4.95, 43.27], [1.27, 7.0, 42.82], [2.44, 4.95, 41.86], [1.29, 7.01, 40.28], [2.44, 4.98, 39.46], [0.12, 4.99, 38.66], [2.38, 5.1, 37.02], [0.04, 5.12, 36.23], [1.23, 7.16, 35.41], [0.05, 5.19, 33.84], [4.69, 5.18, 32.85], [2.33, 5.08, 32.27]], "largest_force_eV_per_A": 0.077}, "notes_on_the_results": {"warnings": ["The slab of PtS carries a field, by which its levels are put 0.16 eV lower at the interface than in its middle. The values are less sure for that.", "Alone, the slab of PtS has states deep in its gap, as a face that isn't fully reconstructed does. Its bare levels, the dipole and the work may therefore be far from a real surface's, and so may the line-up where the crystals hardly bond."]}, "run_times": ["structure search with the learned potential PET-MAD and D3 (184 atoms): 475 s on 16 vCPUs (AMD EPYC).", "r²SCAN+rVV10 potentials and edges of a bulk crystal in our DFT code (4 atoms): 8 s on 16 vCPUs (Intel Xeon).", "HSE06 band edges of a bulk crystal in our DFT code (4 atoms): 8 s on 16 vCPUs (Intel Xeon).", "r²SCAN+rVV10 relaxation of a slab in our DFT code, 5 runs (72 to 184 atoms): 66 to 939 s each on 16 vCPUs (AMD EPYC, Intel Xeon).", "r²SCAN+rVV10 single point of a slab in our DFT code, 2 runs (184 atoms): 278 to 280 s each on 60 vCPUs (AMD EPYC).", "r²SCAN+rVV10 single point of a slab in our DFT code, 3 runs (72 to 112 atoms): 213 to 269 s each on 16 vCPUs (AMD EPYC, Intel Xeon)."]}